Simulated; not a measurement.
{"series": "Adsorption of the methylaluminium chlorides on amorphous InGaZnO₄ with 6.9 OH per nm²", "what_changes": "the number of Cl", "about": "These values are gathered from the members' own records, and the series may have further members that aren't given here. A pair of members is compared in the methods that have both. The methods disagree on it if two put it in opposite orders, each by more than any stated margin, and it's otherwise too close to tell if one is within that margin. Signs are counted likewise. A percentage is null where the mean size is within the margin. Agreement between methods doesn't show that they're right.", "quantities": [{"quantity": "adsorption energy, in eV", "methods_and_checks": ["Plane-wave PAW DFT, with one adsorbate in a periodic slab's cell. A learned potential proposed the poses, r²SCAN+rVV10 relaxed the best, and the other functionals took its lowest structure, which they relaxed again on metals and left as it was elsewhere, so another form may be lower in them. Each value is for the lowest structure found in which the adsorbate stays whole, counted from the clean slab and the free adsorbate, and is negative for binding. A member that reacted in every start, or in effect in its lowest structure, is missing. Reactions weren't searched for and no barrier was calculated, so a member with no remark on a lower product may be only metastable too. Members can also differ in their cell, as each one's coverage shows, and unlike surfaces in their slab's thickness and in how fully they're ended."], "members": [{"member": "AlMe3", "note": "0.9 per nm²; Al bonded to the surface's O at 1.89 Å; counted from a metastable form of the clean slab; counted from the monomer, though its vapour can be largely dimers; the search also met a lower product of a reaction, at -2.96 eV in r²SCAN+rVV10; its class is unchecked against measurements", "r²SCAN+rVV10": -1.85, "rev-vdW-DF2": -1.58, "RPBE-D3": -1.47, "HSE06-D3": -1.87, "ωB97M-V": -1.78}, {"member": "AlMe2Cl", "note": "0.9 per nm²; Al bonded to the surface's O at 1.82 Å, hydrogen-bonded, with 2 Zn–O bonds of the slab opened; counted from a metastable form of the clean slab; counted from the monomer, though its vapour can be largely dimers; its class is unchecked against measurements", "r²SCAN+rVV10": -2.31, "rev-vdW-DF2": -1.96, "RPBE-D3": -1.86, "HSE06-D3": -2.35, "ωB97M-V": -2.27}, {"member": "AlCl3", "note": "0.9 per nm²; Al bonded to the surface's O at 1.74 Å, hydrogen-bonded, with 1 Ga–O bond of the slab opened; counted from a metastable form of the clean slab; counted from the monomer, though its vapour can be largely dimers; its class is unchecked against measurements", "r²SCAN+rVV10": -2.96, "rev-vdW-DF2": -2.52, "RPBE-D3": -2.3, "HSE06-D3": -2.92, "ωB97M-V": -2.97}], "agreement": {"margin": 0.05, "all methods": {"on_each_member's_sign": {"agree": 3, "disagree": 0}, "on_each_pair's_order": {"agree": 3, "disagree": 0}}, "rev-vdW-DF2 against r²SCAN+rVV10": {"on_each_member's_sign": {"agree": 3, "disagree": 0}, "on_each_pair's_order": {"agree": 3, "disagree": 0}, "mean_difference": 0.353, "mean_absolute_difference_as_percent_of_the_mean_size": 14.9, "mean_absolute_difference_in_changes_between_members_as_percent_of_their_mean_size": 15.3}, "RPBE-D3 against r²SCAN+rVV10": {"on_each_member's_sign": {"agree": 3, "disagree": 0}, "on_each_pair's_order": {"agree": 3, "disagree": 0}, "mean_difference": 0.497, "mean_absolute_difference_as_percent_of_the_mean_size": 20.9, "mean_absolute_difference_in_changes_between_members_as_percent_of_their_mean_size": 25.2}, "HSE06-D3 against r²SCAN+rVV10": {"on_each_member's_sign": {"agree": 3, "disagree": 0}, "on_each_pair's_order": {"agree": 3, "disagree": 0}, "mean_difference": -0.00667, "mean_absolute_difference_as_percent_of_the_mean_size": 1.4, "mean_absolute_difference_in_changes_between_members_as_percent_of_their_mean_size": 7.2}, "ωB97M-V against r²SCAN+rVV10": {"on_each_member's_sign": {"agree": 3, "disagree": 0}, "on_each_pair's_order": {"agree": 3, "disagree": 0}, "mean_difference": 0.0333, "mean_absolute_difference_as_percent_of_the_mean_size": 1.7, "mean_absolute_difference_in_changes_between_members_as_percent_of_their_mean_size": 7.2}}}]}